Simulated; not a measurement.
{"material": "CaNiIn4", "structure_type": "space group Cmcm", "space_group": "Cmcm (63)", "method": "Plane-wave PAW DFT, on a perfect, fully ordered crystal. r²SCAN, PBEsol and RPBE each relaxed it at 0 K within its space group, and searched its primitive cell for a lower electronic or magnetic state. Each keeps its own lattice. The main method is r²SCAN, whose lattice and moments any further method takes, with no such search. Spin–orbit coupling is left out unless it's named. The values are thermal means at 295 K over the interpolated bands' Fermi surface, of both spins. ρλ is the resistivity times the mean free path if every state has the same path, and at equal specularity and reflection a lower one usually means that walls and grain boundaries cost less. Its mean is that of the mean conductivity. The ballistic conductance is per area of the named plane. Sheets are counted in the double-zone scheme where the space group sticks bands together. A separate HSE06 run did search for a lower state, and the doubts give its result. These values have no lab check of their own.", "conventional_cell_by_method": {"r²SCAN": {"a_A": 4.4065, "b_A": 16.6462, "c_A": 7.3247}, "PBEsol": {"a_A": 4.3713, "b_A": 16.528, "c_A": 7.2557}, "RPBE": {"a_A": 4.5092, "b_A": 17.0553, "c_A": 7.5333}}, "primitive_cell_in_r²SCAN": {"vectors_A": [[2.2032, -8.3231, 0.0], [2.2032, 8.3231, 0.0], [0.0, 0.0, 7.3247]], "fractional_sites": [["Ca", 0.6248, 0.3752, 0.25], ["Ca", 0.3752, 0.6248, 0.75], ["Ni", 0.2737, 0.7263, 0.25], ["Ni", 0.7263, 0.2737, 0.75], ["In", 0.0, 0.0, 0.0], ["In", 0.0, 0.0, 0.5], ["In", 0.4275, 0.5725, 0.25], ["In", 0.5725, 0.4275, 0.75], ["In", 0.8119, 0.1881, 0.0486], ["In", 0.1881, 0.8119, 0.5486], ["In", 0.8119, 0.1881, 0.4514], ["In", 0.1881, 0.8119, 0.9514]]}, "by_method": {"r²SCAN": {"rho_lambda_1e-16_ohm_m2": {"along a": 12.3, "along b": 21.8, "along c": 16.9, "mean": 16.1}, "ballistic_conductance_1e15_S_m2": {"(001)": 0.448, "(100)": 0.548, "(010)": 0.378, "(110)": 0.542, "(101)": 0.523, "(011)": 0.453, "(111)": 0.52, "mean over all planes": 0.467}, "area_of_both_spins_per_A2": 19.0, "mean_speed_1e5_m_s": 8.59, "states_per_eV_and_atom": 0.334}, "PBEsol": {"rho_lambda_1e-16_ohm_m2": {"along a": 12.0, "along b": 20.8, "along c": 16.2, "mean": 15.6}, "ballistic_conductance_1e15_S_m2": {"(001)": 0.467, "(100)": 0.56, "(010)": 0.392, "(110)": 0.555, "(101)": 0.537, "(011)": 0.47, "(111)": 0.534, "mean over all planes": 0.482}, "area_of_both_spins_per_A2": 19.7, "mean_speed_1e5_m_s": 8.2, "states_per_eV_and_atom": 0.353}, "RPBE": {"rho_lambda_1e-16_ohm_m2": {"along a": 13.4, "along b": 20.2, "along c": 16.9, "mean": 16.4}, "ballistic_conductance_1e15_S_m2": {"(001)": 0.447, "(100)": 0.514, "(010)": 0.393, "(110)": 0.513, "(101)": 0.493, "(011)": 0.453, "(111)": 0.492, "mean over all planes": 0.457}, "area_of_both_spins_per_A2": 18.6, "mean_speed_1e5_m_s": 7.78, "states_per_eV_and_atom": 0.393}, "r²SCAN with spin–orbit coupling": {"rho_lambda_1e-16_ohm_m2": {"along a": 12.4, "along b": 22.0, "along c": 17.4, "mean": 16.3}, "ballistic_conductance_1e15_S_m2": {"(001)": 0.436, "(100)": 0.543, "(010)": 0.373, "(110)": 0.536, "(101)": 0.516, "(011)": 0.442, "(111)": 0.513, "mean over all planes": 0.459}, "area_of_both_spins_per_A2": 18.7, "mean_speed_1e5_m_s": 8.45, "states_per_eV_and_atom": 0.334}, "LAK": {"rho_lambda_1e-16_ohm_m2": {"along a": 12.2, "along b": 23.8, "along c": 16.8, "mean": 16.3}, "ballistic_conductance_1e15_S_m2": {"(001)": 0.443, "(100)": 0.545, "(010)": 0.354, "(110)": 0.538, "(101)": 0.524, "(011)": 0.446, "(111)": 0.52, "mean over all planes": 0.459}, "area_of_both_spins_per_A2": 18.7, "mean_speed_1e5_m_s": 8.88, "states_per_eV_and_atom": 0.314}, "TASK": {"rho_lambda_1e-16_ohm_m2": {"along a": 12.5, "along b": 21.8, "along c": 17.0, "mean": 16.3}, "ballistic_conductance_1e15_S_m2": {"(001)": 0.443, "(100)": 0.54, "(010)": 0.376, "(110)": 0.534, "(101)": 0.515, "(011)": 0.449, "(111)": 0.513, "mean over all planes": 0.461}, "area_of_both_spins_per_A2": 18.8, "mean_speed_1e5_m_s": 9.22, "states_per_eV_and_atom": 0.307}, "HSE06": {"rho_lambda_1e-16_ohm_m2": {"along a": 12.1, "along b": 21.6, "along c": 16.7, "mean": 15.9}, "ballistic_conductance_1e15_S_m2": {"(001)": 0.453, "(100)": 0.555, "(010)": 0.383, "(110)": 0.549, "(101)": 0.53, "(011)": 0.456, "(111)": 0.527, "mean over all planes": 0.472}, "area_of_both_spins_per_A2": 19.2, "mean_speed_1e5_m_s": 10.0, "states_per_eV_and_atom": 0.29}}, "mean_rho_lambda": {"range_across_methods_as_percent_of_their_mean": 5.2, "over_copper's_in_the_same_functional": {"r²SCAN": 2.45, "PBEsol": 2.39, "RPBE": 2.37, "r²SCAN with spin–orbit coupling": 2.48, "LAK": 2.48, "TASK": 2.47, "HSE06": 2.41}}, "sheets_in_r²SCAN_at_0_K_with_at_least_1_percent_of_the_area": [{"copies": 1, "form": "open", "percent_of_the_area": 45.0, "mean_speed_1e5_m_s": 8.45}, {"copies": 1, "form": "open", "percent_of_the_area": 31.0, "mean_speed_1e5_m_s": 8.72}, {"copies": 1, "form": "open", "percent_of_the_area": 13.0, "mean_speed_1e5_m_s": 8.87}, {"copies": 2, "form": "closed, around holes", "percent_of_the_area": 7.4, "mean_speed_1e5_m_s": 9.15}, {"copies": 2, "form": "closed, around holes", "percent_of_the_area": 1.9, "mean_speed_1e5_m_s": 6.32}], "percent_of_the_projected_states_within_0.1_eV_of_the_Fermi_level_in_r²SCAN": {"Ca s": 1, "Ca d": 5, "Ni s": 1, "Ni p": 1, "Ni d": 18, "In s": 14, "In p": 58, "In d": 1}, "notes_on_the_results": {"doubts": ["In HSE06 the program warned of a possible lower state, with a gap or unpaired spins, though true metals can get that warning too. A search of the primitive cell found none."]}, "run_times": ["r²SCAN relaxation of the crystal, with a search for lower electronic states, in the DFT code (12 atoms): 575 s on 32 vCPUs (Intel Xeon).", "PBEsol relaxation of the crystal, with a search for lower electronic states, in the DFT code (12 atoms): 287 s on 32 vCPUs (AMD EPYC).", "RPBE relaxation of the crystal, with a search for lower electronic states, in the DFT code (12 atoms): 513 s on 32 vCPUs (AMD EPYC 9755).", "r²SCAN Fermi surface, in the DFT code (12 atoms): 128 s on 16 vCPUs (Intel Xeon 6975P-C).", "PBEsol Fermi surface, in the DFT code (12 atoms): 30 s on 16 vCPUs (AMD EPYC).", "RPBE Fermi surface, in the DFT code (12 atoms): 58 s on 16 vCPUs (Intel Xeon 6975P-C).", "r²SCAN with spin–orbit coupling Fermi surface, in the DFT code (12 atoms): 505 s on 16 vCPUs (Intel Xeon Platinum 8488C).", "LAK Fermi surface, in the DFT code (12 atoms): 72 s on 16 vCPUs (AMD EPYC 9755).", "TASK Fermi surface, in the DFT code (12 atoms): 90 s on 16 vCPUs (Intel Xeon 6975P-C).", "HSE06 Fermi surface, in the DFT code (12 atoms): 462 s on 16 vCPUs (AMD EPYC 9755).", "HSE06 Fermi surface after a search for lower electronic states, in the DFT code (12 atoms): 956 s on 16 vCPUs (Intel Xeon 6975P-C)."]}